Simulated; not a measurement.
{"formula": "Y8CuSe7", "space_group": "Fm-3m", "property": "orbital make-up of the electronic states", "method": {"name": "r²SCAN, with Löwdin's projections of the states", "program": "our DFT code", "known_error": "In our tests on 61 crystals, our DFT code and VASP agreed within 0.05 eV on a centre and 1 point on a share nine times in ten, but another choice of orbitals often changes a share by 10 to 60% of itself, and typically moves a centre by 0.1 eV, or by 0.3 for an early metal's d and 0.7 for a metal's p."}, "notes": ["Our DFT code projects the states on free atoms' orbitals, made orthogonal by Löwdin's method, and our own script averages over energy, so counts and shares are approximate.", "A shell's centre is the mean energy of the middle 80% of its filled states, over all its element's atoms, and its marks are the means around their 10% and 90% points. Its count includes its share of the bonds, so a formally empty shell has one too.", "Energies are from the Fermi level, and states are counted down to −12 eV, or −17 for Y 4d and Se 4p. A shell may have gaps between its marks, so its centre is a mean and needn't be a level. Weight in a distant band can pull a mark far out, and the centre too.", "Densities of states are of both spins, and are converged to about 5%, except beside narrow peaks and in dips. Those at the Fermi level are averaged over about 0.1 eV, so beside a steep edge they take in its tail.", "The rest of the states lies in shells that aren't named, such as most elements' outer s, or in no orbital, as between the atoms. Most metals' empty p shells aren't projected on, so their neighbours' counts and shares take in part of that weight.", "The d shell of Y is wide enough to take in part of the neighbours' states, so its weight in the filled states and at the Fermi level can be too high.", "These states are calculated without spin–orbit coupling, which would split Se 4p."], "structure": {"cell": {"a": 11.546}, "sites": [["Y", "8c", 0.25, 0.25, 0.25], ["Y", "24e", 0.2377, 0, 0], ["Cu", "4a", 0, 0, 0], ["Se", "4b", 0.5, 0.5, 0.5], ["Se", "24d", 0, 0.25, 0.25]], "relaxed_in": "r²SCAN", "starting_structure": "a guess, made by putting other elements into another crystal's structure, and relaxing or resizing it with learned potentials"}, "values": {"filled_shells": {"Y 4d": {"electrons_per_atom": 2.2, "centre_eV": null, "lower_mark_eV": null, "upper_mark_eV": -0.4}, "Cu 3d": {"electrons_per_atom": 9.6, "centre_eV": -3.49, "lower_mark_eV": -3.7, "upper_mark_eV": -3.4}, "Se 4p": {"electrons_per_atom": 4.6, "centre_eV": -5.03, "lower_mark_eV": -6.2, "upper_mark_eV": -4.0}}, "states_at_the_fermi_level_per_eV_per_atom": 0.55, "mean_states_per_eV_per_atom_in_ranges_from_the_fermi_level": {"−1.5 to 0 eV": 0.38, "−0.3 to 0 eV": 0.34, "0 to 0.3 eV": 0.45, "0 to 1.5 eV": 0.57}, "shares_at_the_fermi_level_percent": {"Y 4d": 79, "Se 4p": 8, "Cu 3d": 1, "the rest": 11}, "states_at_the_fermi_level_per_eV_per_atom_of_its_element": {"Y 4d": 0.87, "Cu 3d": 0.11, "Se 4p": 0.1}}, "ground_state": {"method": "r²SCAN", "program": "our DFT code", "energy_above_hull_meV_per_atom": 4, "magnetic_order": "none"}, "notes_on_the_results": {"notes": ["Part of Y 4d lies far down, among the s bands, which pull its lower mark down to −9.7 eV, and can pull its centre too, which comes out at −3.27 eV, so neither is given as a value.", "Within 1.5 eV of the Fermi level the density of states, per eV and atom and averaged over about 0.1 eV, is highest (0.86) at +1.30 eV. Unaveraged, it is under 0.002, as in a gap or a very light band, from about −3.13 to −1.48 eV."]}, "run_times": {"this_property": ["Our DFT code, r²SCAN single point with density of states (16 atoms, 6×6×6 k-mesh, 10×10×10 k-mesh for the density of states): 25 s on 16 vCPUs (AMD EPYC)."]}}